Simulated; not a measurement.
{"material": "Fd-3m Ca₂Ta₂O₇(100) on P4₂/nmc ZrO₂(001)", "family": "junctions of semiconductors and insulators", "design": {"substrate": "ZrO2 P4_2/nmc", "film": "Ca2Ta2O7", "fit": 1}, "method": "One abrupt interface between two stoichiometric slabs in vacuum, at 0 K, with the film strained to the substrate. Indices are on the axes of each space group's standard setting. Each crystal was relaxed beforehand in r²SCAN+rVV10 in VASP. The learned potential PET-MAD ranked its faces and endings, and with D3 chose the arrangement, and but for magnetic metals and some other magnets set the film's thinning and inner displacements and each slab's far face, which DFT holds as they are. r²SCAN+rVV10 in our DFT code (PAW, 480 eV, dipole correction) relaxed up to 6 Å on each side of the interface, and the same atoms of each slab alone, for up to three pairs of endings. The values are those of the pair with the highest work of separation less the cost of its two cuts, which is the potential's less what the bare slabs gain in DFT. Band edges are those of the unstrained bulk crystals in HSE06, plus any spin–orbit shift from r²SCAN in VASP, lined up by the atoms' potentials in each slab's middle, and followed to the interface along any field there.", "check_against_measurements": {"summary": "The valence offsets were compared with published measurements on 103 pairs, whatever face was measured, and the conduction offsets on 40, many of them derived from measured gaps. They were 0.91 and 0.93 eV off (root mean square). Half of the valence offsets were within 0.38 eV, but 19 missed by over 1 eV, and the worst by 3.9 eV. Sorted afterwards, those with a face that is said to be made neutral by a partly filled plane, or with a warning of a field, did no better than predicting no change, and those with a gap of over 6 eV were about 1.2 eV off. The work and the dipole are unchecked. About a fifth of the library was added after this comparison: most of its magnets, ordered alloys and semimetals, every crystal of over 24 atoms, and those with Pr, Nd or a noble gas.", "properties": {"valence offset": {"bar": "missed, with a mean error in a change of 0.92 eV, against a bar of 0.35 and 1.76 for predicting no change", "least_change_taken_as_resolved": "0.95 eV"}, "conduction offset": {"bar": "missed, with a mean error in a change of 0.70 eV, against a bar of 0.35 and 1.42 for predicting no change", "least_change_taken_as_resolved": "0.95 eV"}}}, "known_limit": "Our DFT code often warns that a k-mesh, which is shifted off Γ, lacks the crystal's symmetry. For 107 bulk crystals with that warning, the HSE06 gaps were within 0.1 eV of VASP's. Its effect on the slabs is untested.", "warnings": ["Nothing tests how far the two crystals would react in time, or whether this interface could be grown. Other faces, endings or oxygen contents can give very different values."], "caution": "Some of these results are doubtful; see the notes after them.", "substrate": {"formula": "ZrO2", "space_group": "P4_2/nmc", "lattice_lengths_A": [3.596, 3.596, 5.201], "face": "(001)", "cells_in_the_ending": 1, "outer_planes_before_relaxing": "O, Zr at 1.0 Å, O at 2.1 Å, O at 2.6 Å", "on_the_relaxed_bare_face": "each element's outermost atom lies at a depth of 0.0 Å for O and 0.9 Å for Zr", "hse06_gap_eV": 5.69, "r2scan_rvv10_gap_without_spin_orbit_coupling_eV": 4.58, "spin_orbit_coupling_included": true, "bare_ionisation_energy_eV": 8.89, "bare_electron_affinity_eV": 3.2}, "film": {"formula": "Ca2Ta2O7", "space_group": "Fd-3m", "lattice_lengths_A": [10.412, 10.412, 10.412], "face": "(100)", "cells_in_the_ending": 1, "outer_planes_before_relaxing": "O, CaTa at 1.3 Å, O at 2.0 Å, O₄ at 2.6 Å (the cut goes through a plane of O₅, and leaves it partly filled, with O)", "on_the_relaxed_bare_face": "each element's outermost atom lies at a depth of 0.0 Å for O, 1.3 Å for Ca and 1.4 Å for Ta", "note": "The lattice lengths are the unstrained crystal's, and the bare levels the strained film's.", "hse06_gap_eV": 3.71, "r2scan_rvv10_gap_without_spin_orbit_coupling_eV": 2.78, "spin_orbit_coupling_included": true, "bare_ionisation_energy_eV": 6.53, "bare_electron_affinity_eV": 2.82}, "fit": "1 cell of Ca₂Ta₂O₇(100) on 4 of ZrO₂(001), with [01-1] along [100], in 51.7 Å² and 161 atoms; the film is strained by −2.3% and −2.3% in the plane and +1.7% along its normal", "values": {"valence_offset_eV": 3.01, "conduction_offset_eV": 1.03, "work_of_separation_J_per_m2": 1.49, "shortest_distance_across_A": 2.09, "interface_dipole_eV": 0.65, "alignment": "staggered (type II), with the lower conduction edge in ZrO₂ and the higher valence edge in Ca₂Ta₂O₇"}, "standard_errors": {}, "definitions": {"valence_offset_eV": "The film's valence edge less the substrate's.", "conduction_offset_eV": "The film's conduction edge less the substrate's.", "work_of_separation_J_per_m2": "The energy to part the interface into two relaxed slabs, with the film still strained.", "shortest_distance_across_A": "The shortest distance between an atom of the substrate and one of the film.", "interface_dipole_eV": "How far joining raises the film's levels against the substrate's, from where a common vacuum level puts them."}, "search": ["the learned potential PET-MAD, with D3's dispersion, relaxed 32 placings, and has a work of separation of 1.54 J/m² for this one", "ZrO₂ ends, before relaxing and in one cell of its face, in O, Zr at 1.0 Å, O at 2.1 Å, O at 2.6 Å", "Ca₂Ta₂O₇ ends, before relaxing and in one cell of its face, in O, CaTa at 1.3 Å, O at 2.0 Å, O₄ at 2.6 Å (the cut goes through a plane of O₅, and leaves it partly filled, with O)"], "other_endings": [], "bonding": "shortest distance across 2.09 Å (O–Zr, the film's atom first); contacts within 1.17 times their covalent radii and 0.7 Å of both atoms' shortest: O–Zr 3.9 per nm² at 2.09–2.15 Å, Ta–O 3.9 per nm² at 2.14–2.37 Å, Ca–O 3.9 per nm² at 2.55–2.61 Å", "structure": {"cell_A": [[7.192, 0.0, 0.0], [0.0, 7.192, 0.0], [0.0, 0.0, 53.76]], "symbols": "O Zr O O Zr O O Zr O O Zr O O Zr O O Zr O O Zr O O Zr O O Zr O O Zr O O Zr O O Zr O O Zr O O Zr O O Zr O O Zr O O Zr O O Zr O O Zr O O Zr O O Zr O O Zr O O Zr O O Zr O O Zr O O Zr O O Zr O O Zr O O Ca Ta O O O O O O Ca Ca Ta Ta O O O O O O O Ca Ca Ta Ta O O O O O O O Ca Ca Ta Ta O O O O O O O Ca Ca Ta Ta O O O O O O O Ca Ca Ta Ta O O O O O O O Ca Ca Ta Ta O O O O O O Ca Ta O", "substrate_atoms": 84, "positions_from_the_learned_potential_A": [[1.78, 0.01, 7.44], [1.78, 1.8, 8.39], [7.18, 1.81, 9.33], [1.78, 0.01, 10.06], [7.17, 0.0, 11.03], [7.19, 1.8, 12.03], [1.8, 0.0, 12.64], [1.8, 1.8, 13.65], [0.0, 1.8, 14.69], [1.8, 0.0, 15.21], [0.0, 0.0, 16.25], [0.0, 1.8, 17.29], [1.8, 0.0, 17.81], [1.8, 1.8, 18.85], [0.0, 1.78, 19.88], [1.81, 0.02, 20.37], [0.02, 0.01, 21.38], [7.05, 1.77, 22.46], [1.72, 7.18, 22.95], [1.77, 1.67, 24.14], [6.84, 1.43, 25.11], [1.78, 3.6, 7.44], [1.78, 5.4, 8.39], [7.18, 5.4, 9.33], [1.78, 3.6, 10.06], [7.17, 3.6, 11.03], [7.19, 5.4, 12.03], [1.8, 3.6, 12.64], [1.8, 5.39, 13.65], [0.0, 5.39, 14.69], [1.8, 3.6, 15.21], [0.0, 3.6, 16.25], [0.0, 5.39, 17.29], [1.8, 3.6, 17.81], [1.8, 5.39, 18.85], [0.0, 5.45, 19.89], [1.76, 3.62, 20.57], [7.18, 3.62, 21.57], [7.06, 5.45, 22.5], [1.39, 3.61, 23.62], [1.68, 5.55, 24.2], [6.88, 5.71, 25.18], [5.38, 0.01, 7.44], [5.38, 1.8, 8.39], [3.58, 1.81, 9.33], [5.38, 0.01, 10.06], [3.58, 0.0, 11.03], [3.59, 1.8, 12.03], [5.39, 0.0, 12.64], [5.39, 1.8, 13.65], [3.6, 1.8, 14.69], [5.39, 0.0, 15.21], [3.6, 0.0, 16.25], [3.6, 1.8, 17.29], [5.39, 0.0, 17.81], [5.39, 1.8, 18.85], [3.6, 1.87, 19.88], [5.34, 0.02, 20.46], [3.54, 7.16, 21.47], [3.36, 1.86, 22.47], [5.09, 7.18, 23.09], [5.25, 1.79, 23.97], [3.61, 1.78, 25.07], [5.38, 3.6, 7.44], [5.38, 5.4, 8.39], [3.58, 5.4, 9.33], [5.38, 3.6, 10.06], [3.58, 3.6, 11.03], [3.59, 5.4, 12.03], [5.39, 3.6, 12.64], [5.39, 5.39, 13.65], [3.6, 5.39, 14.69], [5.39, 3.6, 15.21], [3.6, 3.6, 16.25], [3.6, 5.39, 17.29], [5.39, 3.6, 17.81], [5.39, 5.39, 18.85], [3.6, 5.37, 19.89], [5.44, 3.62, 20.45], [3.64, 3.6, 21.4], [3.36, 5.32, 22.47], [5.29, 3.61, 23.09], [5.25, 5.41, 24.03], [3.56, 5.43, 25.09], [5.25, 3.2, 46.32], [5.14, 5.27, 45.02], [5.32, 2.03, 44.94], [6.98, 1.51, 44.49], [6.73, 5.58, 43.75], [5.02, 3.32, 43.63], [4.15, 0.56, 44.37], [2.06, 3.11, 43.74], [3.49, 5.49, 43.28], [0.07, 0.13, 42.57], [0.01, 3.72, 42.63], [3.31, 3.64, 42.6], [3.69, 0.05, 42.51], [3.57, 1.85, 41.79], [7.16, 1.94, 41.23], [5.09, 6.95, 41.37], [2.1, 4.11, 41.17], [2.15, 6.89, 41.4], [4.87, 4.13, 41.14], [7.17, 5.58, 40.63], [1.74, 1.98, 39.9], [5.35, 1.97, 39.94], [5.37, 5.46, 39.95], [1.77, 5.56, 39.9], [3.56, 5.57, 39.18], [3.56, 1.97, 38.6], [5.76, 4.18, 38.6], [1.37, 6.96, 38.59], [1.36, 4.17, 38.6], [5.76, 6.97, 38.6], [7.15, 1.97, 38.02], [3.56, 3.77, 37.28], [3.56, 0.18, 37.28], [7.16, 0.18, 37.28], [7.16, 3.77, 37.27], [7.16, 5.57, 36.54], [3.56, 5.57, 35.95], [1.37, 3.37, 35.95], [5.76, 0.58, 35.95], [5.76, 3.37, 35.95], [1.36, 0.58, 35.95], [3.56, 1.97, 35.37], [5.36, 5.57, 34.63], [1.76, 5.57, 34.63], [1.76, 1.97, 34.63], [5.36, 1.97, 34.63], [7.16, 1.97, 33.88], [7.16, 5.57, 33.3], [2.16, 0.58, 33.3], [4.96, 3.37, 33.3], [4.95, 0.57, 33.31], [2.16, 3.38, 33.31], [3.56, 5.57, 32.73], [7.16, 0.18, 31.99], [7.19, 3.77, 31.98], [3.56, 3.78, 31.97], [3.45, 0.17, 31.94], [3.61, 1.98, 31.31], [7.17, 1.97, 30.74], [5.03, 7.08, 30.63], [2.14, 4.11, 30.69], [2.16, 6.9, 30.67], [4.96, 4.18, 30.56], [7.12, 5.53, 30.03], [1.66, 1.88, 29.24], [5.36, 2.07, 29.43], [5.31, 5.72, 29.44], [1.71, 5.26, 29.17], [3.59, 5.42, 28.64], [3.62, 1.5, 28.33], [1.36, 6.81, 27.97], [1.21, 3.96, 28.08], [5.8, 6.32, 27.63], [6.88, 1.62, 27.71], [3.51, 7.16, 26.93], [0.01, 0.15, 26.73], [1.67, 0.08, 25.52]], "relaxed_positions_A": [[1.78, 0.01, 7.44], [1.78, 1.8, 8.39], [7.18, 1.81, 9.33], [1.78, 0.01, 10.06], [7.17, 0.0, 11.03], [7.19, 1.8, 12.03], [1.8, 0.0, 12.64], [1.8, 1.8, 13.65], [0.0, 1.8, 14.69], [1.8, 0.0, 15.21], [0.0, 0.0, 16.25], [0.0, 1.8, 17.29], [1.8, 0.0, 17.81], [1.8, 1.8, 18.85], [0.0, 1.76, 19.86], [1.81, 0.01, 20.37], [0.01, 0.01, 21.39], [7.07, 1.77, 22.46], [1.72, 7.19, 22.95], [1.74, 1.66, 24.15], [6.82, 1.45, 25.11], [1.78, 3.6, 7.44], [1.78, 5.4, 8.39], [7.18, 5.4, 9.33], [1.78, 3.6, 10.06], [7.17, 3.6, 11.03], [7.19, 5.4, 12.03], [1.8, 3.6, 12.64], [1.8, 5.39, 13.65], [0.0, 5.39, 14.69], [1.8, 3.6, 15.21], [0.0, 3.6, 16.25], [0.0, 5.39, 17.29], [1.8, 3.6, 17.81], [1.8, 5.39, 18.85], [0.0, 5.45, 19.87], [1.75, 3.61, 20.55], [7.19, 3.62, 21.59], [7.07, 5.45, 22.48], [1.4, 3.61, 23.6], [1.66, 5.56, 24.21], [6.88, 5.68, 25.15], [5.38, 0.01, 7.44], [5.38, 1.8, 8.39], [3.58, 1.81, 9.33], [5.38, 0.01, 10.06], [3.58, 0.0, 11.03], [3.59, 1.8, 12.03], [5.39, 0.0, 12.64], [5.39, 1.8, 13.65], [3.6, 1.8, 14.69], [5.39, 0.0, 15.21], [3.6, 0.0, 16.25], [3.6, 1.8, 17.29], [5.39, 0.0, 17.81], [5.39, 1.8, 18.85], [3.6, 1.87, 19.87], [5.34, 0.01, 20.44], [3.54, 7.17, 21.48], [3.38, 1.86, 22.45], [5.12, 7.18, 23.07], [5.23, 1.79, 23.98], [3.59, 1.76, 25.05], [5.38, 3.6, 7.44], [5.38, 5.4, 8.39], [3.58, 5.4, 9.33], [5.38, 3.6, 10.06], [3.58, 3.6, 11.03], [3.59, 5.4, 12.03], [5.39, 3.6, 12.64], [5.39, 5.39, 13.65], [3.6, 5.39, 14.69], [5.39, 3.6, 15.21], [3.6, 3.6, 16.25], [3.6, 5.39, 17.29], [5.39, 3.6, 17.81], [5.39, 5.39, 18.85], [3.6, 5.35, 19.88], [5.45, 3.61, 20.45], [3.64, 3.6, 21.4], [3.39, 5.33, 22.45], [5.3, 3.61, 23.09], [5.24, 5.41, 24.04], [3.55, 5.44, 25.08], [5.24, 3.18, 46.33], [5.13, 5.25, 45.03], [5.31, 2.01, 44.95], [6.96, 1.49, 44.5], [6.71, 5.57, 43.76], [5.01, 3.3, 43.64], [4.13, 0.54, 44.38], [2.05, 3.09, 43.75], [3.47, 5.47, 43.29], [0.05, 0.11, 42.58], [-0.0, 3.7, 42.64], [3.29, 3.62, 42.61], [3.67, 0.03, 42.52], [3.55, 1.83, 41.81], [7.14, 1.92, 41.24], [5.07, 6.93, 41.38], [2.08, 4.09, 41.19], [2.14, 6.88, 41.42], [4.86, 4.11, 41.16], [7.15, 5.56, 40.65], [1.72, 1.96, 39.91], [5.34, 1.95, 39.95], [5.35, 5.45, 39.96], [1.75, 5.54, 39.91], [3.54, 5.55, 39.19], [3.54, 1.96, 38.61], [5.74, 4.16, 38.61], [1.35, 6.94, 38.61], [1.34, 4.15, 38.62], [5.74, 6.95, 38.62], [7.14, 1.96, 38.03], [3.55, 3.75, 37.29], [3.54, 0.16, 37.29], [7.14, 0.16, 37.29], [7.14, 3.75, 37.29], [7.14, 5.55, 36.55], [3.54, 5.55, 35.97], [1.35, 3.35, 35.97], [5.74, 0.56, 35.97], [5.74, 3.36, 35.96], [1.34, 0.56, 35.96], [3.54, 1.95, 35.38], [5.34, 5.55, 34.64], [1.75, 5.55, 34.64], [1.75, 1.96, 34.64], [5.34, 1.95, 34.64], [7.14, 1.95, 33.9], [7.14, 5.55, 33.32], [2.15, 0.56, 33.31], [4.95, 3.35, 33.31], [4.94, 0.55, 33.32], [2.15, 3.36, 33.32], [3.54, 5.55, 32.74], [7.15, 0.17, 32.03], [7.18, 3.75, 32.02], [3.54, 3.75, 32.01], [3.43, 0.15, 31.96], [3.59, 1.96, 31.3], [7.17, 1.95, 30.75], [5.02, 7.06, 30.64], [2.13, 4.09, 30.7], [2.17, 6.87, 30.67], [4.95, 4.18, 30.59], [7.12, 5.51, 29.98], [1.69, 1.87, 29.28], [5.34, 2.06, 29.48], [5.31, 5.7, 29.45], [1.72, 5.22, 29.17], [3.6, 5.42, 28.62], [3.64, 1.51, 28.32], [1.37, 6.8, 27.98], [1.27, 3.92, 28.06], [5.79, 6.33, 27.61], [6.9, 1.65, 27.74], [3.5, 7.16, 26.95], [0.01, 0.17, 26.79], [1.64, 0.08, 25.52]], "largest_force_eV_per_A": 0.046}, "notes_on_the_results": {"warnings": ["In the slab of Ca₂Ta₂O₇, the elements' potentials have shifted from the bulk's by amounts that differ by 0.29 eV, and their mean places its edges.", "Ca₂Ta₂O₇'s bare levels, and so the dipole, are those of its partly filled plane, and may be far from a real surface's. So may the line-up, where the crystals hardly bond."]}, "run_times": ["structure search with the learned potential PET-MAD and D3 (161 atoms): 407 s on 16 vCPUs (AMD EPYC).", "r²SCAN+rVV10 potentials and edges of a bulk crystal in our DFT code, 2 runs (6 to 22 atoms): 4 to 8 s each on 16 vCPUs (AMD EPYC).", "HSE06 band edges of a bulk crystal in our DFT code (6 atoms): 6 s on 16 vCPUs (AMD EPYC).", "HSE06 band edges of a bulk crystal in our DFT code (22 atoms): 15 s on 60 vCPUs (Intel Xeon).", "r²SCAN+rVV10 relaxation of a slab in our DFT code, 3 runs (77 to 161 atoms): 47 to 262 s each on 16 vCPUs (AMD EPYC).", "r²SCAN+rVV10 single point of a slab in our DFT code, 3 runs (77 to 161 atoms): 51 to 190 s each on 16 vCPUs (AMD EPYC)."]}